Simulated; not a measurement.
{"series": "Paramagnetic pairs with a vacancy of O in β-Ga₂O₃, at the charge -1", "what_changes": "its partner (a small v is a vacancy)", "about": "These values are gathered from the members' own records, and the series may have further members that aren't given here. A pair of members is compared in the methods that have both. The methods disagree on it if two put it in opposite orders, each by more than any stated margin, and it's otherwise too close to tell if one is within that margin. Signs are counted likewise. A percentage is null where the mean size is within the margin. Agreement between methods doesn't show that they're right.", "quantities": [{"quantity": "the principal hyperfine coupling of ⁶⁹Ga, for the shell and along the axis where it's largest in HSE06, in MHz", "methods_and_checks": ["These are calculated by DFT in VASP, in HSE06, a dielectric-dependent PBE0, r²SCAN and PBEsol, all at HSE06's static structure, with no spin–orbit coupling. Even in the hybrids, a small isotropic part can be off by tens of per cent or more for that reason, as each record's tests on radicals show. Each cell has one k-point. For the same spin density a coupling goes as 1/S. Against measured couplings, HSE06's median error in size was 7% for nuclei other than transition-metal guests' own, which passed our check, and 39% for those, which missed it: d³ and d⁵ ions were too small, and the d⁷ and d⁸ ions of Co, Ni and Cu too large."], "members": [{"member": "C_O, S = 1/2", "note": "on site 1 of O's 3 kinds (3 Ga at a mean 1.91 Å in the crystal) and site 2 of O's 3 kinds (4 Ga at a mean 2.01 Å in the crystal); never the lowest charge", "HSE06": 3366.0, "DD-PBE0": 3384.0, "r²SCAN": 3366.0, "PBEsol": 3058.0}, {"member": "Li_Ga, S = 1/2", "note": "on site 1 of O's 3 kinds (3 Ga at a mean 1.91 Å in the crystal) and site 2 of Ga's 2 kinds (6 O at a mean 2.00 Å in the crystal); never the lowest charge", "HSE06": 3193.0, "DD-PBE0": 3208.0, "r²SCAN": 3189.0, "PBEsol": 2896.0}], "agreement": {"margin": 1.0, "all methods": {"on_each_member's_sign": {"agree": 2, "disagree": 0}, "on_each_pair's_order": {"agree": 1, "disagree": 0}}, "DD-PBE0 against HSE06": {"on_each_member's_sign": {"agree": 2, "disagree": 0}, "on_each_pair's_order": {"agree": 1, "disagree": 0}, "mean_difference": 16.5, "mean_absolute_difference_as_percent_of_the_mean_size": 0.5, "mean_absolute_difference_in_changes_between_members_as_percent_of_their_mean_size": 1.7}, "r²SCAN against HSE06": {"on_each_member's_sign": {"agree": 2, "disagree": 0}, "on_each_pair's_order": {"agree": 1, "disagree": 0}, "mean_difference": -2.0, "mean_absolute_difference_as_percent_of_the_mean_size": 0.1, "mean_absolute_difference_in_changes_between_members_as_percent_of_their_mean_size": 2.3}, "PBEsol against HSE06": {"on_each_member's_sign": {"agree": 2, "disagree": 0}, "on_each_pair's_order": {"agree": 1, "disagree": 0}, "mean_difference": -302.0, "mean_absolute_difference_as_percent_of_the_mean_size": 9.2, "mean_absolute_difference_in_changes_between_members_as_percent_of_their_mean_size": 6.4}}}, {"quantity": "the principal hyperfine coupling of ¹⁷O, for the shell and along the axis where it's largest in HSE06, in MHz", "methods_and_checks": ["These are calculated by DFT in VASP, in HSE06, a dielectric-dependent PBE0, r²SCAN and PBEsol, all at HSE06's static structure, with no spin–orbit coupling. Even in the hybrids, a small isotropic part can be off by tens of per cent or more for that reason, as each record's tests on radicals show. Each cell has one k-point. For the same spin density a coupling goes as 1/S. Against measured couplings, HSE06's median error in size was 7% for nuclei other than transition-metal guests' own, which passed our check, and 39% for those, which missed it: d³ and d⁵ ions were too small, and the d⁷ and d⁸ ions of Co, Ni and Cu too large."], "members": [{"member": "C_O, S = 1/2", "note": "on site 1 of O's 3 kinds (3 Ga at a mean 1.91 Å in the crystal) and site 2 of O's 3 kinds (4 Ga at a mean 2.01 Å in the crystal); never the lowest charge", "HSE06": -77.6, "DD-PBE0": -78.0, "r²SCAN": -78.7, "PBEsol": -73.8}, {"member": "Li_Ga, S = 1/2", "note": "on site 1 of O's 3 kinds (3 Ga at a mean 1.91 Å in the crystal) and site 2 of Ga's 2 kinds (6 O at a mean 2.00 Å in the crystal); never the lowest charge", "HSE06": -80.8, "DD-PBE0": -81.3, "r²SCAN": -81.6, "PBEsol": -74.9}], "agreement": {"margin": 1.0, "all methods": {"on_each_member's_sign": {"agree": 2, "disagree": 0}, "on_each_pair's_order": {"agree": 1, "disagree": 0}}, "DD-PBE0 against HSE06": {"on_each_member's_sign": {"agree": 2, "disagree": 0}, "on_each_pair's_order": {"agree": 1, "disagree": 0}, "mean_difference": -0.45, "mean_absolute_difference_as_percent_of_the_mean_size": 0.6, "mean_absolute_difference_in_changes_between_members_as_percent_of_their_mean_size": 3.1}, "r²SCAN against HSE06": {"on_each_member's_sign": {"agree": 2, "disagree": 0}, "on_each_pair's_order": {"agree": 1, "disagree": 0}, "mean_difference": -0.95, "mean_absolute_difference_as_percent_of_the_mean_size": 1.2, "mean_absolute_difference_in_changes_between_members_as_percent_of_their_mean_size": 9.4}, "PBEsol against HSE06": {"on_each_member's_sign": {"agree": 2, "disagree": 0}, "on_each_pair's_order": {"agree": 1, "disagree": 0}, "mean_difference": 4.85, "mean_absolute_difference_as_percent_of_the_mean_size": 6.1, "mean_absolute_difference_in_changes_between_members_as_percent_of_their_mean_size": 65.6}}}]}